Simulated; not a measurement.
{"formula": "GdYO3", "space_group": "Pnma", "property": "phonon spectrum", "method": {"name": "harmonic phonons by finite displacements in r²SCAN", "program": "Our DFT code for the forces and phonopy 4.13 for the interpolation, with our own scripts for the force constants and sums", "known_error": "In our tests of r²SCAN, 11 of 136 crystals with a measured structure had an imaginary mode, and in 7 crystals whose lowest mode was at 20i to 73i cm⁻¹, VASP's lay within 9 cm⁻¹ of it."}, "notes": ["The force constants are from frozen waves at 8 distinct wavevectors, on a superlattice that is at least 11 Å across.", "The LO–TO splitting is from Born charges and ε∞ found by perturbation theory in our DFT code with PBEsol, on the crystal as relaxed in PBEsol, so the longitudinal modes and the highest frequency are less sure than the rest.", "The zone's boundary is listed only where a wave doubles the cell.", "The dispersion's lines are in the reciprocal axes of the conventional cell, and run from Γ up to the wave that doubles the primitive cell. A point with * is interpolated, which is least sure for the lowest branches, and can make a real mode imaginary. At ζ = 0 the longitudinal modes have their shift for that direction.", "A negative frequency is an imaginary one.", "Wavevectors q are in the reciprocal axes of the conventional cell.", "The remaining notes are on the crystal's structure and ground state.", "The gap in r²SCAN is typically 20 to 30% too narrow, by our tests.", "r²SCAN can choose the wrong magnetic order, or give one to a crystal that really has none."], "caution": "Some of these results are doubtful; see the notes after them.", "values": {"has_imaginary_modes": true, "most_imaginary_frequency_cm-1": -111, "most_imaginary_at": "Γ", "highest_frequency_cm-1": 643, "optical_frequencies_at_gamma_cm-1": [-111, -37, 28, 73, 78, 85, 89, 98, 103, 122, 126, 129, 137, 141, 146, 152, 154, 158, 174, 175, 183, 196, 200, 223, 236, 253, 265, 274, 277, 288, 290, 291, 316, 331, 340, 352, 361, 364, 376, 390, 398, 400, 421, 435, 439, 446, 468, 468, 487, 488, 512, 523, 536, 541, 546, 619, 635], "frequencies_at_zone_boundary_cm-1": {"q = (0, 0, 1/2)": [-86, -86, 29, 29, 37, 37, 76, 76, 80, 80, 99, 99, 122, 122, 142, 142, 146, 146, 172, 172, 175, 175, 184, 184, 214, 214, 221, 221, 239, 239, 257, 257, 306, 306, 312, 312, 349, 349, 353, 353, 388, 388, 396, 396, 410, 410, 429, 429, 460, 460, 467, 467, 530, 530, 554, 554, 595, 595, 622, 622], "q = (1/2, 0, 1/2)": [-79, -79, 51, 51, 71, 71, 74, 74, 103, 103, 115, 115, 121, 121, 143, 143, 144, 144, 160, 160, 166, 166, 179, 179, 206, 206, 240, 240, 243, 243, 282, 282, 301, 301, 319, 319, 324, 324, 364, 364, 402, 402, 404, 404, 408, 408, 424, 424, 444, 444, 448, 448, 523, 523, 537, 537, 596, 596, 631, 631], "q = (0, 1/2, 1/2)": [-54, -54, -29, -29, 68, 68, 84, 84, 89, 89, 105, 105, 109, 109, 120, 120, 134, 134, 168, 168, 189, 189, 193, 193, 211, 211, 226, 226, 229, 229, 257, 257, 308, 308, 328, 328, 330, 330, 356, 356, 387, 387, 404, 404, 406, 406, 431, 431, 459, 459, 468, 468, 529, 529, 553, 553, 604, 604, 610, 610], "q = (1/2, 0, 0)": [-48, -48, 35, 35, 60, 60, 75, 75, 79, 79, 109, 109, 119, 119, 139, 139, 139, 139, 167, 167, 189, 189, 194, 194, 206, 206, 235, 235, 235, 235, 285, 285, 298, 298, 305, 305, 312, 312, 366, 366, 399, 399, 400, 400, 421, 421, 423, 423, 475, 475, 483, 483, 522, 522, 524, 524, 586, 586, 642, 642], "q = (1/2, 1/2, 0)": [20, 20, 20, 20, 72, 72, 72, 72, 96, 96, 96, 96, 123, 123, 123, 123, 167, 167, 167, 167, 188, 188, 188, 188, 208, 208, 208, 208, 264, 264, 264, 264, 302, 302, 302, 302, 352, 352, 352, 352, 397, 397, 397, 397, 420, 420, 420, 420, 480, 480, 480, 480, 519, 519, 519, 519, 615, 615, 615, 615], "q = (0, 1/2, 0)": [28, 28, 48, 48, 60, 60, 70, 70, 73, 73, 98, 98, 121, 121, 127, 127, 147, 147, 149, 149, 175, 175, 179, 179, 202, 202, 243, 243, 248, 248, 279, 279, 282, 282, 315, 315, 348, 348, 359, 359, 386, 386, 387, 387, 433, 433, 434, 434, 473, 473, 492, 492, 514, 514, 537, 537, 550, 550, 628, 628], "q = (1/2, 1/2, 1/2)": [56, 56, 56, 56, 86, 86, 86, 86, 105, 105, 105, 105, 113, 113, 113, 113, 143, 143, 143, 143, 174, 174, 174, 174, 227, 227, 227, 227, 264, 264, 264, 264, 315, 315, 315, 315, 342, 342, 342, 342, 398, 398, 398, 398, 421, 421, 421, 421, 446, 446, 446, 446, 526, 526, 526, 526, 616, 616, 616, 616]}, "dispersion_cm-1": {"(ζ, 0, 0)": {"ζ = 0": [-111, -37, 0, 0, 0, 59, 73, 78, 85, 89, 98, 103, 122, 126, 129, 137, 141, 152, 154, 155, 158, 174, 175, 196, 200, 201, 223, 253, 265, 274, 277, 279, 290, 290, 291, 316, 331, 340, 352, 361, 364, 390, 398, 400, 418, 421, 435, 439, 468, 468, 487, 488, 502, 512, 536, 541, 546, 619, 635, 635], "ζ = 1/4*": [-86, -17, 37, 39, 44, 62, 70, 79, 80, 86, 99, 100, 115, 119, 125, 132, 134, 154, 159, 171, 171, 171, 195, 200, 204, 205, 217, 250, 251, 256, 280, 287, 287, 294, 297, 308, 324, 333, 358, 366, 376, 395, 399, 401, 422, 423, 430, 431, 468, 474, 485, 488, 505, 517, 529, 539, 554, 612, 638, 640], "ζ = 1/2": [-48, -48, 35, 35, 60, 60, 75, 75, 79, 79, 109, 109, 119, 119, 139, 139, 139, 139, 167, 167, 189, 189, 194, 194, 206, 206, 235, 235, 235, 235, 285, 285, 298, 298, 305, 305, 312, 312, 366, 366, 399, 399, 400, 400, 421, 421, 423, 423, 475, 475, 483, 483, 522, 522, 524, 524, 586, 586, 642, 642]}, "(0, ζ, 0)": {"ζ = 0": [-37, 0, 0, 0, 8, 28, 73, 78, 85, 89, 98, 103, 122, 129, 137, 141, 146, 152, 154, 157, 158, 174, 175, 183, 196, 200, 234, 236, 253, 265, 274, 277, 288, 290, 291, 331, 340, 352, 361, 364, 370, 376, 398, 400, 421, 435, 439, 446, 468, 468, 487, 488, 512, 523, 532, 536, 541, 546, 619, 635], "ζ = 1/4*": [7, 29, 30, 30, 32, 43, 73, 76, 80, 82, 89, 109, 111, 123, 136, 143, 145, 150, 155, 162, 162, 164, 168, 189, 194, 219, 222, 240, 254, 258, 277, 278, 285, 287, 300, 327, 340, 353, 358, 366, 371, 380, 394, 397, 425, 433, 437, 442, 470, 471, 490, 490, 512, 519, 536, 539, 540, 550, 622, 633], "ζ = 1/2": [28, 28, 48, 48, 60, 60, 70, 70, 73, 73, 98, 98, 121, 121, 127, 127, 147, 147, 149, 149, 175, 175, 179, 179, 202, 202, 243, 243, 248, 248, 279, 279, 282, 282, 315, 315, 348, 348, 359, 359, 386, 386, 387, 387, 433, 433, 434, 434, 473, 473, 492, 492, 514, 514, 537, 537, 550, 550, 628, 628]}, "(0, 0, ζ)": {"ζ = 0": [-111, -37, 0, 0, 0, 28, 73, 78, 89, 98, 99, 103, 124, 126, 129, 137, 141, 146, 152, 158, 172, 174, 175, 183, 196, 223, 236, 236, 253, 265, 277, 288, 290, 291, 302, 316, 340, 348, 352, 361, 364, 376, 390, 398, 421, 435, 439, 446, 457, 468, 487, 488, 512, 523, 525, 541, 546, 609, 619, 635], "ζ = 1/4*": [-106, -35, 38, 40, 57, 58, 59, 59, 75, 93, 95, 96, 114, 120, 128, 129, 143, 144, 156, 171, 173, 173, 189, 198, 204, 205, 228, 242, 248, 257, 261, 264, 297, 303, 311, 313, 345, 349, 352, 354, 376, 383, 394, 396, 423, 425, 427, 437, 449, 452, 481, 489, 519, 530, 537, 550, 564, 614, 614, 631], "ζ = 1/2": [-86, -86, 29, 29, 37, 37, 76, 76, 80, 80, 99, 99, 122, 122, 142, 142, 146, 146, 172, 172, 175, 175, 184, 184, 214, 214, 221, 221, 239, 239, 257, 257, 306, 306, 312, 312, 349, 349, 353, 353, 388, 388, 396, 396, 410, 410, 429, 429, 460, 460, 467, 467, 530, 530, 554, 554, 595, 595, 622, 622]}}, "density_of_states": {"bin_width_cm-1": 40, "percent_of_modes": [2, 8, 9, 10, 8, 6, 6, 6, 6, 6, 8, 5, 3, 5, 2, 5, 0], "percent_imaginary": 3.1}, "mean_frequency_cm-1": null, "zero_point_energy_meV_per_atom": null, "vibrational_entropy_J_per_K_mol_atoms": null, "isochoric_heat_capacity_J_per_K_mol_atoms": null}, "structure": {"cell": {"a": 5.936, "b": 8.649, "c": 5.686}, "sites": [["Y", "4c", 0.0511, 0.25, 0.4764], ["Gd", "4a", 0, 0, 0], ["O", "4c", 0.4067, 0.25, 0.6604], ["O", "8d", 0.1904, 0.588, 0.6875]], "relaxed_in": "r²SCAN", "starting_structure": "a guess, made by putting other elements into a known structure and scaling its cell"}, "ground_state": {"method": "r²SCAN", "program": "our DFT code", "energy_above_hull_meV_per_atom": 132, "magnetic_order": "antiferromagnetic"}, "notes_on_the_results": {"notes": ["There are imaginary modes at 5 of the 8 wavevectors that were calculated. The lowest calculated mode is 111i cm⁻¹ at Γ. It has 84% of its kinetic energy on O and 10% on Y. O moves furthest. So the crystal would distort at 0 K, unless zero-point motion prevents it. Heat can make such a structure stable, which harmonic phonons can't show.", "The optical frequencies at Γ are without the shift of the longitudinal modes, which takes none above the highest.", "The sums over the modes don't count as values, since they need every mode to be real. With every imaginary mode, which is 3.1% of all, taken as a real one of the same size, the sums over the zone give a mean frequency of 281 cm⁻¹, a zero-point energy of 52.3 meV per atom, and at 298 K an entropy of 26.0 and a heat capacity of 20.8 J/(K·mol of atoms). The lowest gap in the spectrum runs from 494 to 502 cm⁻¹.", "The forces are those of its calculated antiferromagnetic order at 0 K.", "The remaining notes are on the crystal's structure and ground state.", "Another structure of this formula, one built by analogy with a form of GdErO₃, in space group C2, lies 128 meV per atom below the crystal."]}, "run_times": {"this_property": ["Our DFT code, r²SCAN single point (20 atoms, 32 k-points, spin-polarised): 46 s on 4 vCPUs (AMD EPYC).", "Our DFT code, r²SCAN single point, 80 runs (spin-polarised): from 15 s (20 atoms, 32 k-points) to 48 s (40 atoms, 16 k-points) on 16 vCPUs (AMD EPYC), summing to 43 min.", "Our DFT code, PBEsol single point (20 atoms, 36 k-points, spin-polarised): 20 s on 4 vCPUs (AMD EPYC).", "Our DFT code, PBEsol single point (20 atoms, 150 k-points, spin-polarised): 15 s on 16 vCPUs (AMD EPYC).", "Our DFT code, PBEsol relaxation (20 atoms, 36 k-points, spin-polarised, 7 steps): 12 s on 16 vCPUs (AMD EPYC).", "Our DFT code, PBEsol single point with band energies, 2 runs (20 atoms, 150 k-points, spin-polarised): 20 s (bands at 40 k-points) and 34 s (bands at 97 k-points) on 16 vCPUs (AMD EPYC).", "Our DFT code, PBEsol DFPT permittivity and Born charges with their ground state (20 atoms, 36 k-points, 144-point k-mesh for the field's response in a reduced basis, spin-polarised): 3.4 min on 16 vCPUs (AMD EPYC).", "phonopy, phonon spectrum and thermal properties from given force constants (20 atoms): 7 s on 4 vCPUs (Intel Xeon).", "phonopy, phonon density of states from given force constants (20 atoms): 2 s on 4 vCPUs (Intel Xeon).", "phonopy, phonon dispersion from given force constants (20 atoms): 1 s on 4 vCPUs (Intel Xeon).", "Together these used 13 vCPU-hours."]}}